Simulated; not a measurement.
{"material": "I4₁md TaAs(101) on P-31m InSiTe₃(0001)", "family": "metals on semiconductors and insulators", "design": {"substrate": "InSiTe3", "film": "TaAs", "fit": 1}, "method": "One abrupt interface between two stoichiometric slabs in vacuum, at 0 K, with the film strained to the substrate. Indices are on the axes of each space group's standard setting. Each crystal was relaxed beforehand in r²SCAN+rVV10 in VASP. The learned potential PET-MAD ranked its faces and endings, and with D3 chose the arrangement, and but for magnetic metals and some other magnets set the film's thinning and inner displacements and each slab's far face, which DFT holds as they are. r²SCAN+rVV10 in our DFT code (PAW, 480 eV, dipole correction) relaxed up to 6 Å on each side of the interface, and the same atoms of each slab alone, for up to three pairs of endings. The values are those of the pair with the highest work of separation less the cost of its two cuts, which is the potential's less what the bare slabs gain in DFT. Band edges are those of the unstrained bulk crystals in HSE06, plus any spin–orbit shift from r²SCAN in VASP, lined up by the atoms' potentials in each slab's middle, and followed to the interface along any field there.", "check_against_measurements": {"summary": "The barriers were compared with published measurements on 249 pairs, whatever face was measured and with a pair's two barriers related by its measured gap, and were 0.45 eV off for electrons and 0.53 for holes (root mean square), with the largest misses on wide gaps. Their differences between two substrates under one metal beat predicting none, though for electrons only narrowly without the gaps of over 5 eV, but those between two metals on one substrate didn't: they were 0.44 eV off against 0.38, though 70% of those measured at 0.2 eV or more had the right sign. The works were compared with those of 62 pairs, mostly from liquid drops on ceramics or glass and then raised by 28% (the median by which the solid metals' calculated surface energies exceed their liquids' measured surface tensions), and were 0.76 J/m² too high on average, most of all on nitrides, SiC and diamond, and their differences were worse than predicting none (1.04 against 0.54 J/m²). The dipole is unchecked. Where two metals' barriers were calculated to differ by 0.65 eV or more, the measured difference was typically a third of that, so a ranking of metals is the calculation's, and may not hold in real contacts. The 25 electron barriers that were calculated at 0.6 eV or less, with 1.5 eV or more for holes, were 0.5 eV too low on average. About a fifth of the library was added after this comparison: most of its magnets, ordered alloys and semimetals, every crystal of over 24 atoms, and those with Pr, Nd or a noble gas. Eleven electron barriers with those metals, seven of them Cr's, were then 0.77 eV off, or 0.43 without Cr on BN, which was 2.2 eV too low. Three more were stopped unfinished.", "properties": {"electron barrier": {"bar": "missed, with an error in a change of substrate of 0.63 eV, against a bar of 0.40 and 1.31 for predicting no change", "least_change_taken_as_resolved": "0.65 eV"}, "hole barrier": {"bar": "missed, with an error in a change of substrate of 0.80 eV, against a bar of 0.40 and 1.71 for predicting no change", "least_change_taken_as_resolved": "0.8 eV"}}, "failed": {"a barrier's change between two metals on one substrate": "an error of 0.44 eV, against a bar of 0.40 and 0.38 for predicting no change", "work of separation": "an error in a change of 1.04 J/m², against a bar of 0.45 and 0.54 for predicting no change"}}, "known_limit": "Against measurements of liquid metals on crystals with a gap, this method's works of separation did worse than predicting no change. They are those of ideal, clean faces, and can be many times the measured ones, above all on diamond, SiC and nitrides.", "warnings": ["Nothing tests how far the two crystals would react in time, or whether this interface could be grown. Other faces, endings or oxygen contents can give very different values."], "caution": "Some of these results are doubtful; see the notes after them.", "substrate": {"formula": "InSiTe3", "space_group": "P-31m", "lattice_lengths_A": [7.08, 7.08, 7.206], "face": "(0001)", "cells_in_the_ending": 1, "outer_planes_before_relaxing": "Te₃, Si at 0.7 Å, In₂ at 1.9 Å", "on_the_relaxed_bare_face": "each element's outermost atom lies at a depth of 0.0 Å for Te, 0.7 Å for Si and 1.9 Å for In", "hse06_gap_eV": 0.87, "r2scan_rvv10_gap_without_spin_orbit_coupling_eV": 0.67, "spin_orbit_coupling_included": true, "bare_ionisation_energy_eV": 5.44, "bare_electron_affinity_eV": 4.57}, "film": {"formula": "TaAs", "space_group": "I4_1md", "lattice_lengths_A": [3.437, 3.437, 11.67], "face": "(101)", "cells_in_the_ending": 1, "outer_planes_before_relaxing": "As, Ta at 0.6 Å, Ta at 1.4 Å, As at 2.5 Å", "on_the_relaxed_bare_face": "each element's outermost atom lies at a depth of 0.0 Å for As and 1.0 Å for Ta", "note": "The lattice lengths are the unstrained crystal's, and the bare levels the strained film's.", "bare_work_function_eV": 4.56}, "fit": "4 cells of TaAs(101) on 2 of InSiTe₃(0001), with [010] along [11-20], in 86.8 Å² and 144 atoms; the film is strained by +3.0% and +0.8% in the plane and −1.1% along its normal", "values": {"electron_barrier_eV": 0.16, "hole_barrier_eV": 0.71, "work_of_separation_J_per_m2": 1.4, "shortest_distance_across_A": 2.71, "interface_dipole_eV": -0.17}, "standard_errors": {"electron_barrier_eV": 0.2, "hole_barrier_eV": 0.2, "interface_dipole_eV": 0.2}, "definitions": {"electron_barrier_eV": "The substrate's conduction edge less the Fermi level.", "hole_barrier_eV": "The Fermi level less the substrate's valence edge.", "work_of_separation_J_per_m2": "The energy to part the interface into two relaxed slabs, with the film still strained.", "shortest_distance_across_A": "The shortest distance between an atom of the substrate and one of the film.", "interface_dipole_eV": "How far joining raises the film's levels against the substrate's, from where a common vacuum level puts them.", "standard_errors": "Rough allowances for tied endings, a field in a slab, charge in r²SCAN's bands or a semimetal's gap on the k-mesh. They aren't statistical, and leave out the method's own error."}, "search": ["the learned potential PET-MAD, with D3's dispersion, relaxed 32 placings of 2 pairs of endings, and has a work of separation of 1.57 J/m² for this one", "InSiTe₃ ends, before relaxing and in one cell of its face, in Te₃, Si at 0.7 Å, In₂ at 1.9 Å", "TaAs ends, before relaxing and in one cell of its face, in As, Ta at 0.6 Å, Ta at 1.4 Å, As at 2.5 Å"], "other_endings": ["in the same DFT with TaAs ending in As, As at 0.8 Å, Ta at 1.4 Å, Ta at 2.2 Å, which ranks 1.24 J/m² behind: electron barrier 0.22 eV, hole barrier 0.65 eV, dipole +0.65 eV and work of separation 0.34 J/m², with a bare work function of 5.43 eV for TaAs and As–Te nearest across (its joined cell's furthest atom, of Te, moved 0.21 Å)"], "bonding": "shortest distance across 2.71 Å (As–Si, the film's atom first); contacts within 1.17 times their covalent radii and 0.7 Å of both atoms' shortest: Ta–Te 13.8 per nm² at 2.77–2.87 Å, As–Te 1.2 per nm² at 3.01 Å", "structure": {"cell_A": [[7.08, 0.0, 0.0], [0.0, 12.263, 0.0], [0.0, 0.0, 53.76]], "symbols": "Te Te Te Si In In Si Te Te Te Te Te Te Si In In Si Te Te Te Te Te Te Si In In Si Te Te Te Te Te Te Si In In Si Te Te Te Te Te Te Si In In Si Te Te Te Te Te Te Si In In Si Te Te Te Te Te Te Si In In Si Te Te Te Te Te Te Si In In Si Te Te Te As Ta Ta As As Ta Ta As As Ta Ta As As Ta Ta As As Ta Ta As As Ta Ta As As Ta Ta As As Ta Ta As As Ta Ta As As Ta Ta As As Ta Ta As As Ta Ta As As Ta Ta As As Ta Ta As As Ta Ta As As Ta Ta As", "substrate_atoms": 80, "positions_from_the_learned_potential_A": [[4.74, 4.05, 6.78], [1.2, 2.07, 6.78], [1.14, 6.13, 6.78], [7.08, 12.26, 7.52], [0.0, 4.09, 8.67], [3.54, 2.05, 8.67], [0.0, 0.0, 9.82], [5.88, 2.08, 10.56], [2.34, 4.05, 10.56], [5.94, 6.13, 10.56], [4.74, 4.05, 13.97], [1.2, 2.08, 13.97], [1.14, 6.13, 13.97], [0.0, 0.0, 14.71], [0.0, 4.09, 15.87], [3.54, 2.04, 15.87], [0.0, 0.0, 17.02], [5.88, 2.08, 17.76], [2.34, 4.05, 17.76], [5.94, 6.13, 17.76], [4.74, 4.05, 21.17], [1.2, 2.08, 21.17], [1.14, 6.13, 21.17], [0.0, 0.0, 21.92], [0.0, 4.09, 23.07], [3.54, 2.04, 23.07], [0.0, 0.0, 24.23], [5.88, 2.08, 24.97], [2.34, 4.05, 24.97], [5.94, 6.13, 24.97], [5.01, 4.13, 28.05], [1.07, 1.87, 28.16], [1.52, 5.62, 29.09], [0.39, 12.01, 29.3], [0.01, 3.55, 30.6], [3.75, 1.9, 29.15], [1.69, 11.29, 31.14], [1.57, 0.12, 33.73], [2.93, 2.73, 31.71], [6.94, 6.28, 33.67], [1.2, 10.18, 6.78], [4.74, 8.2, 6.78], [4.68, 12.26, 6.78], [3.54, 6.13, 7.52], [3.54, 10.22, 8.67], [0.0, 8.18, 8.67], [3.54, 6.13, 9.82], [2.34, 8.21, 10.56], [5.88, 10.19, 10.56], [2.4, 12.26, 10.56], [1.2, 10.19, 13.97], [4.74, 8.21, 13.97], [4.68, 12.26, 13.97], [3.54, 6.13, 14.71], [3.54, 10.22, 15.87], [0.0, 8.18, 15.87], [3.54, 6.13, 17.02], [2.34, 8.21, 17.76], [5.88, 10.19, 17.76], [2.4, 12.26, 17.76], [1.2, 10.19, 21.17], [4.74, 8.21, 21.17], [4.68, 12.26, 21.17], [3.54, 6.13, 21.92], [3.54, 10.22, 23.07], [0.0, 8.18, 23.07], [3.54, 6.13, 24.23], [2.34, 8.21, 24.97], [5.88, 10.19, 24.97], [2.4, 12.26, 24.97], [1.58, 10.19, 28.02], [4.55, 7.91, 29.11], [4.99, 11.66, 28.97], [4.0, 5.56, 29.87], [4.14, 9.97, 31.65], [0.28, 8.11, 29.37], [4.76, 4.48, 31.95], [3.39, 6.26, 33.65], [0.18, 9.42, 31.86], [5.14, 0.13, 33.67], [1.58, 3.88, 46.98], [3.37, 7.9, 45.7], [3.37, 4.31, 45.05], [1.6, 6.28, 44.57], [1.6, 3.0, 43.57], [3.37, 6.7, 42.59], [3.37, 3.43, 41.71], [1.6, 5.31, 41.22], [1.6, 2.0, 40.39], [3.37, 5.72, 39.33], [3.37, 2.44, 38.48], [1.6, 4.33, 37.95], [3.38, 7.14, 37.16], [3.37, 4.76, 36.04], [1.62, 7.72, 35.34], [1.58, 3.41, 34.74], [3.35, 10.01, 46.98], [5.14, 1.77, 45.7], [5.14, 10.44, 45.05], [3.37, 0.15, 44.57], [3.37, 9.13, 43.57], [5.14, 0.57, 42.59], [5.14, 9.56, 41.71], [3.37, 11.44, 41.22], [3.37, 8.13, 40.39], [5.14, 11.86, 39.32], [5.14, 8.57, 38.5], [3.37, 10.46, 37.96], [5.13, 1.03, 37.14], [5.12, 10.9, 36.05], [3.38, 1.61, 35.29], [3.4, 9.5, 34.64], [5.12, 3.88, 46.98], [6.91, 7.9, 45.7], [6.91, 4.31, 45.05], [5.14, 6.28, 44.57], [5.14, 3.0, 43.57], [6.91, 6.7, 42.59], [6.91, 3.43, 41.71], [5.14, 5.31, 41.22], [5.14, 2.0, 40.39], [6.91, 5.72, 39.33], [6.91, 2.44, 38.48], [5.14, 4.33, 37.94], [6.92, 7.15, 37.17], [6.91, 4.77, 36.05], [5.15, 7.67, 35.33], [5.16, 3.44, 34.64], [6.89, 10.01, 46.98], [1.6, 1.77, 45.7], [1.6, 10.44, 45.05], [6.91, 0.15, 44.57], [6.91, 9.13, 43.57], [1.6, 0.57, 42.59], [1.6, 9.56, 41.71], [6.91, 11.44, 41.22], [6.91, 8.13, 40.39], [1.6, 11.86, 39.32], [1.6, 8.57, 38.49], [6.91, 10.47, 37.96], [1.61, 1.02, 37.13], [1.62, 10.86, 36.06], [6.89, 1.61, 35.3], [6.89, 9.5, 34.85]], "relaxed_positions_A": [[4.74, 4.05, 6.78], [1.2, 2.07, 6.78], [1.14, 6.13, 6.78], [7.08, 12.26, 7.52], [0.0, 4.09, 8.67], [3.54, 2.05, 8.67], [0.0, 0.0, 9.82], [5.88, 2.08, 10.56], [2.34, 4.05, 10.56], [5.94, 6.13, 10.56], [4.74, 4.05, 13.97], [1.2, 2.08, 13.97], [1.14, 6.13, 13.97], [0.0, 0.0, 14.71], [0.0, 4.09, 15.87], [3.54, 2.04, 15.87], [0.0, 0.0, 17.02], [5.88, 2.08, 17.76], [2.34, 4.05, 17.76], [5.94, 6.13, 17.76], [4.74, 4.05, 21.17], [1.2, 2.08, 21.17], [1.14, 6.13, 21.17], [0.0, 0.0, 21.92], [0.0, 4.09, 23.07], [3.54, 2.04, 23.07], [0.0, 0.0, 24.23], [5.88, 2.08, 24.97], [2.34, 4.05, 24.97], [5.94, 6.13, 24.97], [5.08, 4.15, 28.14], [1.11, 1.87, 28.22], [1.55, 5.6, 29.16], [0.42, 12.0, 29.34], [0.06, 3.53, 30.65], [3.8, 1.88, 29.18], [1.76, 11.32, 31.19], [1.55, 0.1, 33.73], [2.96, 2.68, 31.73], [6.89, 6.25, 33.67], [1.2, 10.18, 6.78], [4.74, 8.2, 6.78], [4.68, 12.26, 6.78], [3.54, 6.13, 7.52], [3.54, 10.22, 8.67], [0.0, 8.18, 8.67], [3.54, 6.13, 9.82], [2.34, 8.21, 10.56], [5.88, 10.19, 10.56], [2.4, 12.26, 10.56], [1.2, 10.19, 13.97], [4.74, 8.21, 13.97], [4.68, 12.26, 13.97], [3.54, 6.13, 14.71], [3.54, 10.22, 15.87], [0.0, 8.18, 15.87], [3.54, 6.13, 17.02], [2.34, 8.21, 17.76], [5.88, 10.19, 17.76], [2.4, 12.26, 17.76], [1.2, 10.19, 21.17], [4.74, 8.21, 21.17], [4.68, 12.26, 21.17], [3.54, 6.13, 21.92], [3.54, 10.22, 23.07], [0.0, 8.18, 23.07], [3.54, 6.13, 24.23], [2.34, 8.21, 24.97], [5.88, 10.19, 24.97], [2.4, 12.26, 24.97], [1.57, 10.2, 27.98], [4.58, 7.88, 29.15], [5.02, 11.64, 28.96], [4.04, 5.53, 30.0], [4.24, 9.95, 31.66], [0.31, 8.12, 29.37], [4.82, 4.41, 32.11], [3.35, 6.27, 33.63], [0.35, 9.31, 31.91], [5.11, 0.13, 33.66], [1.54, 3.87, 46.98], [3.34, 7.89, 45.69], [3.33, 4.3, 45.05], [1.57, 6.27, 44.57], [1.57, 2.99, 43.57], [3.34, 6.69, 42.59], [3.34, 3.42, 41.71], [1.57, 5.3, 41.22], [1.57, 1.99, 40.39], [3.34, 5.72, 39.32], [3.33, 2.45, 38.48], [1.57, 4.33, 37.96], [3.34, 7.15, 37.16], [3.32, 4.8, 36.03], [1.57, 7.72, 35.36], [1.54, 3.43, 34.7], [3.31, 10.0, 46.98], [5.11, 1.76, 45.69], [5.1, 10.43, 45.05], [3.34, 0.14, 44.57], [3.34, 9.12, 43.57], [5.11, 0.56, 42.59], [5.11, 9.55, 41.71], [3.34, 11.43, 41.22], [3.34, 8.12, 40.39], [5.1, 11.87, 39.31], [5.11, 8.58, 38.5], [3.34, 10.46, 37.96], [5.1, 1.05, 37.13], [5.08, 10.93, 36.06], [3.34, 1.62, 35.27], [3.37, 9.5, 34.64], [5.08, 3.87, 46.98], [6.88, 7.89, 45.69], [6.87, 4.3, 45.05], [5.11, 6.27, 44.57], [5.11, 2.99, 43.57], [6.88, 6.69, 42.59], [6.88, 3.42, 41.71], [5.11, 5.3, 41.22], [5.11, 1.99, 40.39], [6.87, 5.72, 39.32], [6.88, 2.45, 38.49], [5.1, 4.33, 37.95], [6.88, 7.16, 37.17], [6.88, 4.81, 36.07], [5.11, 7.69, 35.32], [5.12, 3.47, 34.63], [6.85, 10.0, 46.98], [1.57, 1.76, 45.69], [1.56, 10.43, 45.05], [6.88, 0.14, 44.57], [6.88, 9.12, 43.57], [1.57, 0.56, 42.59], [1.57, 9.55, 41.71], [6.88, 11.43, 41.22], [6.88, 8.12, 40.39], [1.57, 11.86, 39.31], [1.57, 8.58, 38.5], [6.87, 10.47, 37.97], [1.57, 1.03, 37.13], [1.59, 10.88, 36.07], [6.87, 1.63, 35.3], [6.85, 9.51, 34.85]], "largest_force_eV_per_A": 0.054}, "notes_on_the_results": {"warnings": ["The Fermi level has reached r²SCAN's own conduction band, whose carriers hold it back, so the barriers are less sure. The edges are read just behind the relaxed atoms.", "TaAs has few states at its Fermi level, which its faces, strain or doping can therefore move, and it's calculated without spin–orbit coupling.", "The joined cell has rearranged, moving an atom of Te in InSiTe₃ by 3.7 Å, and another search could end elsewhere.", "The crystals have begun to react or mix, and the values include that. These atoms have lost at least half of their shortest bonds to their own crystal, and are bonded to the other: 1 Te of InSiTe₃ (from Si to Ta)."]}, "run_times": ["structure search with the learned potential PET-MAD and D3 (144 atoms): 305 s on 16 vCPUs (AMD EPYC).", "r²SCAN+rVV10 potentials and edges of a bulk crystal in our DFT code (10 atoms): 5 s on 16 vCPUs (AMD EPYC).", "HSE06 band edges of a bulk crystal in our DFT code (10 atoms): 15 s on 16 vCPUs (AMD EPYC).", "r²SCAN+rVV10 relaxation of a slab in our DFT code, 5 runs (64 to 144 atoms): 66 to 801 s each on 16 vCPUs (AMD EPYC, Intel Xeon).", "r²SCAN+rVV10 single point of a slab in our DFT code, 2 runs (144 atoms): 600 to 752 s each on 60 vCPUs (AMD EPYC, Intel Xeon).", "r²SCAN+rVV10 single point of a slab in our DFT code, 3 runs (64 to 80 atoms): 215 to 373 s each on 16 vCPUs (Intel Xeon)."]}